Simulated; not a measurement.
{"series": "Single impacts of Ar at 25 eV on α-quartz SiO₂(0001) with 9.7 geminal silanols per nm², along the normal", "what_changes": "the aim", "about": "These values are gathered from the members' own records, and the series may have further members that aren't given here. A pair of members is compared in the methods that have both. The methods disagree on it if two put it in opposite orders, each by more than any stated margin, and it's otherwise too close to tell if one is within that margin. Signs are counted likewise. A percentage is null where the mean size is within the margin. Agreement between methods doesn't show that they're right.", "quantities": [{"quantity": "the share of its energy that the projectile takes away, in %", "methods_and_checks": ["Each value is from one trajectory of a neutral atom into a slab at rest, by Born–Oppenheimer dynamics in VASP in the functional that is named. It hasn't been checked against measurements. The periodic cells are small, which can change what leaves and the damage. Such cells were tested against much larger ones with Ar, on a learned potential. Where either cell lost an atom off its top, both lost as many in about 70%. The counts of broken bonds differed by 28% of their mean. Bonds are judged by distance."], "members": [{"member": "a point 0.1 Å from the highest Si atom", "note": "In r²SCAN: The Ar is reflected, and keeps 1.31 eV (5.2% of its energy). Nothing else leaves within 309 fs. No bond is left broken or new. Its own record lists a doubt.", "r²SCAN": 5.2}, {"member": "point 1 of an evenly scattered sequence", "note": "In r²SCAN: The Ar is reflected, and keeps 2.46 eV (9.9% of its energy). Nothing else leaves within 345 fs. No bond is left broken or new. Its own record lists a doubt.", "r²SCAN": 9.9}]}, {"quantity": "the projectile's greatest depth beneath the host's highest atom, in Å", "methods_and_checks": ["Each value is from one trajectory of a neutral atom into a slab at rest, by Born–Oppenheimer dynamics in VASP in the functional that is named. It hasn't been checked against measurements."], "members": [{"member": "a point 0.1 Å from the highest Si atom", "note": "Its own record lists a doubt.", "r²SCAN": -0.35}, {"member": "point 1 of an evenly scattered sequence", "note": "Its own record lists a doubt.", "r²SCAN": 1.0}]}, {"quantity": "the greatest kinetic energy of any of the slab's atoms, in eV", "methods_and_checks": ["Each value is from one trajectory of a neutral atom into a slab at rest, by Born–Oppenheimer dynamics in VASP in the functional that is named. It hasn't been checked against measurements."], "members": [{"member": "a point 0.1 Å from the highest Si atom", "note": "Its own record lists a doubt.", "r²SCAN": 4.49}, {"member": "point 1 of an evenly scattered sequence", "note": "Its own record lists a doubt.", "r²SCAN": 7.1}]}, {"quantity": "the potential energy at the step with the greatest force on the projectile, in eV", "methods_and_checks": ["Single points in VASP on structures from one r²SCAN trajectory for each member, counted from the slab at rest and the projectile far away. All the methods share those structures, and what an impact leaves is partly chance, so their agreement doesn't make a jump between members a trend. No such energy has been checked against a measurement."], "members": [{"member": "a point 0.1 Å from the highest Si atom", "note": "Its own record lists a doubt.", "r²SCAN": 10.89, "r²SCAN+rVV10": 10.72, "PBEsol": 10.31, "RPBE": 11.54}, {"member": "point 1 of an evenly scattered sequence", "note": "Its own record lists a doubt.", "r²SCAN": 10.15, "r²SCAN+rVV10": 9.96, "PBEsol": 9.62, "RPBE": 10.9}], "agreement": {"margin": 0.2, "all methods": {"on_each_member's_sign": {"agree": 2, "disagree": 0}, "on_each_pair's_order": {"agree": 1, "disagree": 0}}, "r²SCAN+rVV10 against r²SCAN": {"on_each_member's_sign": {"agree": 2, "disagree": 0}, "on_each_pair's_order": {"agree": 1, "disagree": 0}, "mean_difference": -0.18, "mean_absolute_difference_as_percent_of_the_mean_size": 1.7, "mean_absolute_difference_in_changes_between_members_as_percent_of_their_mean_size": 2.7}, "PBEsol against r²SCAN": {"on_each_member's_sign": {"agree": 2, "disagree": 0}, "on_each_pair's_order": {"agree": 1, "disagree": 0}, "mean_difference": -0.555, "mean_absolute_difference_as_percent_of_the_mean_size": 5.3, "mean_absolute_difference_in_changes_between_members_as_percent_of_their_mean_size": 6.8}, "RPBE against r²SCAN": {"on_each_member's_sign": {"agree": 2, "disagree": 0}, "on_each_pair's_order": {"agree": 1, "disagree": 0}, "mean_difference": 0.7, "mean_absolute_difference_as_percent_of_the_mean_size": 6.7, "mean_absolute_difference_in_changes_between_members_as_percent_of_their_mean_size": 13.5}}}]}